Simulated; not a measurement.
{"reaction": "Rh(C2H4)(acac) + H2O → RhH(C2H4)(acac)(OH)", "what": "Oxidative addition in the gas: the metal inserts into the O–H bond of H2O.", "abbreviations": {"acac": "acetylacetonate, C5H7O2"}, "about": "One reaction of two uncharged molecules in the gas. The first is a precursor for atomic layer or chemical vapour deposition, a fragment of one or the product of its earlier exchanges, and the other a co-reactant, etchant, by-product or radical that it may meet. Such reactions run where doses overlap, and are only analogues of those on a surface. The reaction was listed by rule, so the same pair may react faster in another way, and its molecules may never have been made. Each is taken as a monomer, though some, such as BH3 and many of Al's, dimerise. Formulas show which atoms are joined, and no multiple bonds.", "method": {"program": "PySCF 2.15.1, in Gaussian basis sets with density fitting. Elements beyond Kr have scalar-relativistic core potentials, and lighter ones no relativity.", "search": "The learned potential OrbMol-v2 searched each molecule's shapes, conformers and spins. It sought the path from random guesses with the bonds half made, and by drawing the free molecules together, and followed each saddle down on both sides. Isomers of one complex are taken to interconvert freely.", "structures": "The lowest few forms of each molecule and the lowest path's saddles were relaxed in ωB97X-D3(BJ), in def2-TZVP with def2-SVP on C and H. So were that path's intermediates, and the reactants' complex and the deepest one where the potential binds them by over 34 kJ/mol, in one whole spin. That functional also gave the harmonic vibrations (by finite differences), the dipoles, the Mayer bond orders and the Hirshfeld charges, whose free atoms are spherical, spin-restricted Hartree–Fock ones.", "energies": "Single points on those structures in def2-TZVPD, with no counterpoise correction. ωB97M-V is the main method, and each molecule has the spin that is lowest in it. Open shells are unrestricted, and so is a singlet saddle, pair's complex or molecule with a partly filled d shell, where ωB97X-D3(BJ) finds that lower. Those states were tested for stability only in that functional, from which the others start. The d⁰ molecules of Cr, Ru and Os were tested too, unless a doubt says otherwise, but are taken as open shells only where all four functionals prefer that by 8 kJ/mol or more, since exact exchange favours it. Other singlet molecules are restricted and untested. r²SCAN has no exact exchange, and usually puts barriers too low. Spin–orbit coupling is left out, but for the levels of free O, OH and halogen atoms, which are from separate first-order PBE0 runs in our DFT code.", "thermal_terms": "Ideal gases at 1 bar, of rigid rotors with unscaled harmonic vibrations, each in one conformer. The entropy of modes under about 100 cm⁻¹ is damped by Grimme's formula. All the methods share these terms.", "rates": "Transition-state theory from the free reactants over each saddle, with Eckart's tunnelling. That is in series with their meeting, as hard spheres 5 Å across, and with the products' parting, by detailed balance with such a meeting (or for a single product, with its falling apart at kT/h). They're forward rates, in the limit of high pressure, with any complex in a steady state. An error of 10 kJ/mol changes one eightfold at 300 °C. The shared entropies' error can be tenfold too, and isn't in the spread."}, "known_errors": ["Against measurements on small molecules, ωB97M-V missed three of our five marks. Its reaction enthalpies are off by 7 kJ/mol on average (8%) in 27 cases with no transition metal, which passed, and by 20 (24%) in 14 with one, which missed. Its 16 rates of abstraction are off threefold on average, which passed. Its 12 other rates are off twentyfold, and their changes between like cases by 106%, which missed. The worst are its only two of transition metals: Ti(NMe2)4 with NH3 is ten million times too slow, for no known reason, and Fe(CO)4 with H2, which changes spin, 20,000 times too fast. Its 20 activation energies are off by 7 kJ/mol (42%), which missed. In that order CCSD(T), which lacks that Ti case, is off by 6%, 16%, elevenfold, eightfold and 21%. Four more cases have no calculated rate. Nearly all the rates are of silanes and germanes, and none is of Mo, W, Ru, Rh or Ir, nor of an exchange between centres, a silylation, an addition to an oxo or a transfer of O.", "In 47 random cases with a rate, most of them small, a separate search from other random starts gave one over ten times higher in 1 (2%), by 300,000 times, and over ten times lower in 2.", "DFT refines only the potential's lowest saddle for a stage, unless that fails. "], "molecules": {"Rh(C2H4)(acac)": {"spin": "singlet", "other_spins_over_it_kJ_mol": {"triplet": {"ωB97M-V": 33.1, "PW6B95-D3(BJ)": 39.2, "PBE0-D3(BJ)": 32.6, "r²SCAN-D4": 37.9}}, "charges_e": ["Rh +0.33"], "dipole_D": 1.58, "symmetry_number": 1}, "H2O": {"spin": "singlet", "reacting_bonds": ["O–H 0.96 Å, order 1.00"], "dipole_D": 2.05, "symmetry_number": 2}, "RhH(C2H4)(acac)(OH)": {"spin": "singlet", "reacting_bonds": ["Rh–O 1.93 Å, order 0.93", "Rh–H 1.49 Å, order 0.95"], "charges_e": ["Rh +0.47"], "dipole_D": 3.86, "symmetry_number": 1}}, "the_parted_bond_in_the_product": "O–H 2.66 Å, order 0.00", "reaction_enthalpy_at_298_K_kJ_mol": {"ωB97M-V": -24.8, "PW6B95-D3(BJ)": -19.5, "PBE0-D3(BJ)": -25.5, "r²SCAN-D4": -61.4, "range": "41.9 kJ/mol, 128% of their mean size", "signs": "agree"}, "of_which_zero_point_kJ_mol": 6.2, "reaction_entropy_at_298_K_J_mol_K": -151.5, "ωB97M-V_reaction_free_energy_at_1_bar_kJ_mol": {"100 °C": 31.9, "200 °C": 47.2, "300 °C": 62.3, "400 °C": 77.3}, "paths": [{"whole_spin": "singlet", "tries": 208, "path": "The lowest found. A lower one may exist.", "stages": [{"saddle_between": "the reactants' complex and the product, by descents on the potential, whose saddle is like this one", "imaginary_mode_cm-1": "978i", "enthalpy_over_the_free_reactants_at_298_K_kJ_mol": {"ωB97M-V": 15.3, "PW6B95-D3(BJ)": 15.9, "PBE0-D3(BJ)": 8.1, "r²SCAN-D4": -25.6, "range": "41.5 kJ/mol, 256% of their mean size", "signs": "differ"}, "of_which_zero_point_kJ_mol": 1.5, "entropy_at_298_K_J_mol_K": -155.4, "parting": ["O–H 1.54 Å, order 0.28"], "forming": ["Rh–O 2.01 Å, order 0.68", "Rh–H 1.52 Å, order 0.73"], "charge_on_the_first_reactants_atoms_e": 0.18, "structure_Å": "Rh 0.00 0.00 0.00; C -1.28 1.59 -0.54; H -1.54 1.43 -1.60; H -0.77 2.53 -0.30; C -1.91 0.85 0.45; H -1.93 1.22 1.48; H -2.66 0.10 0.19; C -1.41 -3.16 -2.55; H -0.97 -4.11 -2.88; H -1.66 -2.55 -3.42; H -2.35 -3.37 -2.01; C -0.49 -2.38 -1.64; O -0.96 -1.27 -1.24; C 0.77 -2.92 -1.31; H 1.01 -3.89 -1.73; C 1.75 -2.31 -0.51; C 3.06 -3.02 -0.28; H 3.20 -3.16 0.81; H 3.11 -3.99 -0.79; H 3.88 -2.37 -0.63; O 1.66 -1.17 0.06; O 0.92 1.29 1.24; H 0.00 0.09 1.52; H 1.79 0.91 1.41"}], "lowest_complexes_found": [{"what": "the reactants' complex", "enthalpy_over_the_free_reactants_at_298_K_kJ_mol": {"ωB97M-V": -92.8, "PW6B95-D3(BJ)": -87.1, "PBE0-D3(BJ)": -88.9, "r²SCAN-D4": -98.4, "range": "11.3 kJ/mol, 12% of their mean size", "signs": "agree"}, "entropy_at_298_K_J_mol_K": -141.4, "parting": ["O–H 0.97 Å, order 0.95"], "forming": ["Rh–O 2.15 Å, order 0.38", "Rh–H 2.47 Å, order 0.00"], "charge_on_the_first_reactants_atoms_e": -0.18}]}], "rates": {"°C": [100, 200, 300, 400], "log10_rate_constant_cm3_per_molecule_and_s": {"ωB97M-V": [-16.4, -15.9, -15.4, -15.1], "PW6B95-D3(BJ)": [-16.5, -15.9, -15.5, -15.2], "PBE0-D3(BJ)": [-15.4, -15.1, -14.8, -14.6], "r²SCAN-D4": [-11.0, -11.5, -11.8, -12.1], "range": [5.5, 4.4, 3.7, 3.1]}, "ωB97M-V_log10_chance_per_collision": [-7.1, -6.6, -6.3, -6.0], "ωB97M-V_limited_at_300_°C_by": "a saddle", "ωB97M-V_tunnelling_factor_at_the_highest_saddle": [1.9, 1.5, 1.3, 1.2]}, "doubts": ["A single product has to lose its energy in collisions, so at a reactor's low pressure the rate can be far lower, or the product may fall apart in another way.", "Some of these results are doubtful; see the notes after them."], "notes_on_the_results": {"doubts": ["In ωB97X-D3(BJ) RhH(C2H4)(acac)(OH) has a singlet form at least 73 kJ/mol lower, in which a new H–O bond has formed and a ligand has left the Rh, so it may not last."]}, "run_times": ["search over shapes, conformers and spins, with the learned potential OrbMol-v2, 3 runs (3 to 24 atoms): 13 to 172 s each on 4 vCPUs (AMD EPYC, Intel Xeon).", "ωB97X-D3(BJ) relaxations and vibrations, and single points in four functionals, in PySCF (21 atoms): 4,312 s on 8 vCPUs (AMD EPYC).", "ωB97X-D3(BJ) relaxations and vibrations, and single points in four functionals, in PySCF (3 atoms): 18 s on 4 vCPUs (AMD EPYC).", "ωB97X-D3(BJ) relaxations and vibrations, and single points in four functionals, in PySCF (24 atoms): 2,921 s on 16 vCPUs (AMD EPYC).", "search for a reaction's path, with the learned potential OrbMol-v2, 2 runs (24 atoms): 906 to 992 s each on 16 vCPUs (AMD EPYC).", "ωB97X-D3(BJ) saddle search and vibrations, and single points in four functionals, in PySCF (24 atoms): 1,304 s on 16 vCPUs (Intel Xeon).", "ωB97X-D3(BJ) relaxation of a complex, its vibrations, and single points in four functionals, in PySCF (24 atoms): 1,867 s on 16 vCPUs (AMD EPYC)."]}